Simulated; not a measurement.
{"material": "amorphous La₄₃Si₄₃Y₁₄ oxide", "family": "silicate, aluminate and oxynitride glasses", "design": {"Al": 0, "Mg": 0, "Sr": 0, "La": 43, "Y": 14, "Sc": 0, "Ta": 0, "Ti": 0, "nitrogen": 0}, "nominal_atomic_percent": {"La": 15.84, "Si": 15.84, "Y": 5.16, "O": 63.17}, "method": "One small cell of this glass, which a learned potential quenched from the melt. r²SCAN in the DFT code relaxed the atoms without spin, in a cell whose volume the potential had set, and HSE06 was run on the result. A gap lies between a cell's highest filled and lowest empty levels at Γ, so tail and defect states count. The formation energy is from the elements' crystals and O₂ and N₂ molecules, with no correction. The quench is many orders of magnitude faster than any real melt's, and the glass has no hydrogen or pores, so a deposited film may be denser or lighter. This composition may crystallise or unmix when it is really melted.", "check_against_measurements": "None of these values has been checked against measurements.", "atoms_in_the_cell": {"La": 12, "O": 48, "Si": 12, "Y": 4}, "shows_crystalline_order": false, "formation_energy_ev_per_atom": -3.448, "r2scan_gap_ev": 4.452, "hse06_gap_ev": 5.555, "relaxation": {"converged": true, "steps": 5, "energy_change_ev": -0.093, "largest_force_left_ev_per_angstrom": 0.047}, "structure_from_the_learned_potential": {"cubic_cell_side_angstrom": 10.343, "positions_angstrom": {"La": [[2.768, 7.401, 4.795], [10.07, 0.721, 4.801], [10.17, 8.107, 2.586], [9.537, 4.738, 3.727], [3.509, 6.179, 8.52], [5.875, 5.158, 4.931], [9.373, 7.463, 6.327], [8.278, 10.313, 8.708], [2.879, 4.097, 2.411], [6.03, 6.227, 1.644], [7.229, 4.215, 8.311], [6.755, 2.411, 2.167]], "O": [[9.212, 5.055, 6.831], [4.186, 5.811, 3.408], [9.423, 2.404, 2.403], [4.777, 3.809, 1.11], [9.143, 9.042, 4.386], [1.301, 3.741, 7.093], [7.65, 0.754, 5.393], [5.766, 8.453, 2.373], [1.724, 7.902, 7.208], [1.532, 2.055, 1.122], [0.438, 0.124, 2.378], [8.47, 7.28, 1.261], [2.398, 8.303, 2.398], [3.906, 6.708, 0.579], [3.231, 5.423, 6.274], [3.136, 9.251, 0.148], [6.337, 9.688, 10.255], [5.12, 7.882, 5.389], [3.73, 1.987, 9.667], [5.097, 0.923, 5.289], [2.889, 1.581, 3.676], [9.538, 2.678, 8.081], [7.121, 6.027, 9.824], [7.698, 6.721, 4.582], [10.182, 9.852, 7.105], [4.963, 3.083, 3.795], [6.446, 2.584, 10.028], [7.207, 8.584, 6.751], [7.271, 4.516, 2.888], [0.437, 6.8, 4.411], [4.746, 8.262, 8.003], [6.222, 0.829, 7.685], [9.691, 5.668, 9.857], [9.755, 2.989, 5.375], [9.882, 1.072, 10.292], [4.95, 0.603, 1.758], [0.664, 5.268, 1.845], [6.023, 6.143, 7.161], [8.802, 8.021, 8.982], [4.825, 4.271, 8.837], [2.251, 0.241, 8.023], [1.421, 7.139, 0.195], [1.789, 9.729, 5.402], [1.786, 4.532, 9.857], [7.397, 0.055, 2.394], [3.417, 2.81, 5.951], [6.525, 3.083, 6.279], [1.705, 4.256, 4.463]], "Si": [[4.878, 3.114, 9.972], [2.789, 7.834, 0.868], [8.523, 6.846, 10.033], [9.982, 3.625, 6.847], [5.816, 7.744, 6.883], [4.073, 2.034, 4.659], [0.002, 1.445, 1.469], [6.421, 1.451, 6.185], [2.401, 4.08, 5.891], [1.483, 9.526, 7.017], [0.799, 5.575, 0.252], [6.128, 9.81, 1.527]], "Y": [[2.781, 0.3, 1.956], [6.96, 8.996, 4.38], [1.4, 2.235, 9.172], [4.463, 10.277, 8.929]]}}, "structure_relaxed_by_dft": {"cubic_cell_side_angstrom": 10.343, "positions_angstrom": {"La": [[2.771, 7.424, 4.787], [10.076, 0.733, 4.797], [10.151, 8.114, 2.599], [9.51, 4.751, 3.722], [3.508, 6.204, 8.499], [5.862, 5.157, 4.932], [9.383, 7.451, 6.311], [8.276, 10.234, 8.71], [2.882, 4.102, 2.41], [6.017, 6.255, 1.656], [7.231, 4.201, 8.312], [6.738, 2.426, 2.148]], "O": [[9.215, 5.056, 6.835], [4.189, 5.821, 3.38], [9.422, 2.412, 2.388], [4.779, 3.828, 1.093], [9.143, 9.04, 4.408], [1.313, 3.752, 7.08], [7.666, 0.747, 5.416], [5.744, 8.472, 2.397], [1.802, 7.92, 7.235], [1.523, 2.054, 1.112], [0.424, 0.13, 2.376], [8.456, 7.267, 1.275], [2.388, 8.307, 2.379], [3.895, 6.739, 0.547], [3.225, 5.438, 6.253], [3.104, 9.263, 0.13], [6.341, 9.674, 10.266], [5.147, 7.831, 5.411], [3.722, 1.993, 9.671], [5.105, 0.922, 5.291], [2.882, 1.547, 3.699], [9.584, 2.698, 8.093], [7.12, 5.987, 9.859], [7.721, 6.716, 4.518], [10.186, 9.83, 7.128], [4.943, 3.078, 3.784], [6.425, 2.589, 9.992], [7.222, 8.601, 6.76], [7.26, 4.52, 2.915], [0.444, 6.807, 4.43], [4.782, 8.26, 8.013], [6.218, 0.817, 7.695], [9.683, 5.635, 9.881], [9.748, 3.002, 5.379], [9.845, 1.066, 10.3], [4.94, 0.603, 1.734], [0.677, 5.3, 1.853], [6.082, 6.139, 7.178], [8.813, 7.969, 8.995], [4.797, 4.275, 8.816], [2.239, 0.271, 8.012], [1.4, 7.154, 0.178], [1.774, 9.727, 5.413], [1.788, 4.549, 9.862], [7.386, 0.059, 2.385], [3.433, 2.819, 5.947], [6.55, 3.068, 6.275], [1.707, 4.244, 4.453]], "Si": [[4.864, 3.131, 9.961], [2.769, 7.848, 0.844], [8.513, 6.808, 10.059], [9.994, 3.636, 6.843], [5.852, 7.736, 6.9], [4.077, 2.026, 4.663], [10.337, 1.447, 1.463], [6.431, 1.442, 6.197], [2.414, 4.084, 5.879], [1.486, 9.525, 7.027], [0.796, 5.586, 0.26], [6.118, 9.811, 1.535]], "Y": [[2.78, 0.291, 1.958], [6.955, 8.996, 4.384], [1.387, 2.22, 9.154], [4.47, 10.28, 8.932]]}}, "run_times": ["a learned potential's quench at 7 K/ps in LAMMPS, 4 melts to a run, 4 runs (399 to 402 atoms): 3,776 to 4,714 s each on 4 vCPUs (AMD EPYC).", "a learned potential's quench of 6 small cells in LAMMPS (79 atoms): 317 s on 4 vCPUs (AMD EPYC).", "r²SCAN relaxation, 6 runs (76 to 79 atoms): 35 to 149 s each on 16 vCPUs (AMD EPYC, Intel Xeon).", "r²SCAN single point, 6 runs (76 to 79 atoms): 7 to 12 s each on 16 vCPUs (AMD EPYC, Intel Xeon).", "HSE06 single point, 6 runs (76 to 79 atoms): 18 to 42 s each on 16 vCPUs (AMD EPYC, Intel Xeon)."]}